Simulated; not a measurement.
{"title": "Diffusion of C through Re, as an interstitial", "series": ["C in elemental metals, between the sites", "Light impurities in Re, between the sites"], "method": "Plane-wave PAW DFT in VASP 6.6.1, in a neutral periodic cell of the ideal crystal, of fixed size, with no spin–orbit coupling. The supercells have no spin, though PBEsol tested the guest's main structures for a moment. The learned potentials PET-OMat-S 1.0 and PET-MAD-S 1.6 proposed structures and shaped the optimiser's steps, and give none of the values. r²SCAN relaxed them with quicker settings: a coarse 2×2×2 k-mesh, a smearing of 0.2 eV, a cutoff of 400 eV, and softer PAW datasets, some with fewer semicore shells. Those also gave the guest's force constants, by central differences with the host held still. Its final energies are single points at 500 eV, with the recommended or harder datasets, on a 5×5×5 mesh in the coarse mesh's density (Harris's energy), extrapolated from a smearing of 0.1 eV to none. For those each structure was given any symmetry that it had within 0.1 Å, and stretched to those datasets' lattice, which was relaxed at 800 eV. r²SCAN+rVV10, PBEsol and RPBE gave single points at those structures on the coarse mesh, stretched to each one's own lattice (for r²SCAN+rVV10 only to first order, by the pressure), and take r²SCAN's correction for the mesh and its force constants. Each relaxed its own gases and elements.", "search": "Between them the potentials found 4 forms and tried 38 paths. r²SCAN's runs on those that could matter numbered 8 for single points, 1 for relaxations and 2 for searches for saddles. Each new saddle that converged was followed down to its ends. Twenty random cases were searched again, harder and from another seed but with the same potentials. They gave no path that was over 0.02 eV (1%) lower. The guest may push out a host atom that stays near, but the crystal has no other defect. In a real film, grain boundaries are often much faster than the lattice.", "definitions": "A migration barrier is the highest saddle of the lowest path found on which the guest can travel without end in those directions, over its lowest form. Directions are on the conventional cell's three axes. The diffusivity is a lone interstitial's, from harmonic transition-state theory for each hop found, summed over the crystal's network of them. It counts only the guest's own vibrations, and leaves out the host's, tunnelling, recrossing, expansion, melting and changes of phase. The theory fails where a barrier is under a few kT, and an error of 0.1 eV is 0.75 decades at 400 °C. The activation energy and D₀ are those of the tangent to ln D against 1/kT. The permeability is the interstitials' steady flux times a film's thickness, with 1 bar of each named gas on one side and no guest on the other. It assumes a dilute solution, surfaces in equilibrium with the gases, and that no compound of the guest forms, so under a reactive gas it's only a coefficient, to be scaled down to the guest's real activity. A relaxation volume is the defect's swelling of the crystal at a fixed shape: the rise in the cell's pressure times its volume, over the bulk modulus for an even scaling of the perfect crystal. A free crystal's can differ much where the crystal is anisotropic or its atoms shift under pressure, and a small one even in sign. The strain energy is roughly what the even swelling would release, and hasn't been taken off.", "known_errors": "The main method was set against measurements of B, C, N or O in metals, few of which are the metals of chips: 17 activation energies were off by 11% on average (0.16 eV, at worst 0.59, and 8 too high), and their changes between hosts by 43%, with the right sign in 26 of the 27 large ones; 14 diffusivities were off by 1.3 decades on average (at worst 2.8, and 2 too high). That missed our marks for the diffusivities. Any other quantity here is unchecked. In tests, a still finer mesh moved barriers by up to 0.04 eV (3%) in eight cases, harder datasets at 600 eV by up to 0.01 eV (1%) in six, and a self-consistent density by as much in five. The fine mesh's own correction can be 0.2 eV (about 10%), so the path that the coarse one chose may not be quite the lowest. The cell's size wasn't tested. Relaxation volumes come from the coarse mesh, and were up to 12% off for five interstitials, and probably about 20% for copper's vacancy, though one doubtful test gave 50%. A hop that seemed to lie well under the highest had only one single point, which can miss its top.", "host": {"name": "Re", "structure": "hexagonal close-packed", "space_group": "P6_3/mmc (194)", "r²SCAN lattice constants, Å": [2.765, 2.765, 4.474], "r²SCAN bulk modulus, under a uniform stretch with no relaxation, GPa": 389, "supercell": "96 sites, about 11 Å or more from their images"}, "traps": "In r²SCAN, a vacancy binds this guest by 0.54 eV. Such traps lower the effective diffusivity, but not the steady permeation by interstitials.", "values": {"migration barrier within the (0 0 1) plane, eV": {"static": {"r²SCAN": 2.47, "r²SCAN+rVV10": 2.52, "PBEsol": 2.6, "RPBE": 2.39}, "with zero-point energies": {"r²SCAN": 2.42, "r²SCAN+rVV10": 2.47, "PBEsol": 2.56, "RPBE": 2.35}}, "migration barrier in all three dimensions, eV": {"static": {"r²SCAN": 2.87, "r²SCAN+rVV10": 2.93, "PBEsol": 2.92, "RPBE": 2.7}, "with zero-point energies": {"r²SCAN": 2.82, "r²SCAN+rVV10": 2.89, "PBEsol": 2.88, "RPBE": 2.65}}, "agreement": "r²SCAN, r²SCAN+rVV10, PBEsol and RPBE put the lowest static barrier from 2.39 to 2.60 eV, a spread of 9% of r²SCAN's value.", "diffusivity in the fastest direction": {"direction, in r²SCAN at 400 °C": "within the (0 0 1) plane", "log₁₀ D, with D in m²/s": {"100 °C": {"r²SCAN": -38.9, "r²SCAN+rVV10": -39.6, "PBEsol": -40.8, "RPBE": -37.9}, "400 °C": {"r²SCAN": -24.1, "r²SCAN+rVV10": -24.5, "PBEsol": -25.2, "RPBE": -23.6}, "800 °C": {"r²SCAN": -17.3, "r²SCAN+rVV10": -17.5, "PBEsol": -17.9, "RPBE": -16.9}}, "activation energy at 400 °C, eV": {"r²SCAN": 2.46, "r²SCAN+rVV10": 2.51, "PBEsol": 2.6, "RPBE": 2.39}, "log₁₀ D₀ at 400 °C, with D₀ in m²/s": {"r²SCAN": -5.7, "r²SCAN+rVV10": -5.7, "PBEsol": -5.7, "RPBE": -5.7}}, "diffusivity in the slowest direction": {"direction, in r²SCAN at 400 °C": "along [0 0 1]", "log₁₀ D, with D in m²/s": {"100 °C": {"r²SCAN": -44.3, "r²SCAN+rVV10": -45.2, "PBEsol": -45.1, "RPBE": -42.1}, "400 °C": {"r²SCAN": -27.2, "r²SCAN+rVV10": -27.7, "PBEsol": -27.6, "RPBE": -25.9}, "800 °C": {"r²SCAN": -19.2, "r²SCAN+rVV10": -19.5, "PBEsol": -19.5, "RPBE": -18.4}}, "activation energy at 400 °C, eV": {"r²SCAN": 2.86, "r²SCAN+rVV10": 2.92, "PBEsol": 2.91, "RPBE": 2.69}, "log₁₀ D₀ at 400 °C, with D₀ in m²/s": {"r²SCAN": -5.8, "r²SCAN+rVV10": -5.8, "PBEsol": -5.8, "RPBE": -5.8}}, "log₁₀ of the permeability in the fastest direction, in atoms m⁻¹ s⁻¹": {"under CH₄ and H₂": {"100 °C": {"r²SCAN": -20.0, "r²SCAN+rVV10": -19.1, "PBEsol": -21.9, "RPBE": -21.0}, "400 °C": {"r²SCAN": 1.4, "r²SCAN+rVV10": 1.9, "PBEsol": 0.4, "RPBE": 0.9}, "800 °C": {"r²SCAN": 11.6, "r²SCAN+rVV10": 11.9, "PBEsol": 10.9, "RPBE": 11.2}}}}, "the lowest form, in r²SCAN": {"form": "The guest lies 1.95 Å from the nearest site, which is one of Re.", "guest's nearest atoms' distances, Å": {"Re": [2.04, 2.04, 2.04, 2.04, 2.04, 2.04]}, "guest's Bader charge, e": -1.31, "guest's Bader volume, Å³": 7.3, "quanta of the guest's vibrations, meV": [88, 89, 89], "relaxation volume, Å³": 6.5, "strain energy of the fixed cell, eV": 0.04, "atoms around the guest (x y z from it, Å)": "Re 0.00 1.69 -1.16; Re -1.46 -0.84 -1.16; Re 1.46 -0.84 -1.16; Re -1.46 0.84 1.16; Re 1.46 0.84 1.16; Re 0.00 -1.69 1.16; Re -2.78 1.61 -1.13; Re 2.78 1.61 -1.13; Re 0.00 -3.21 -1.13; Re 0.00 3.21 1.13; Re 2.78 -1.61 1.13; Re -2.78 -1.61 1.13"}, "the highest saddle for travel within the (0 0 1) plane, in r²SCAN": {"on a hop in which": "the guest moves 1.36 Å", "form": "The guest lies 1.39 Å from the nearest site, which is one of Re.", "guest's nearest atoms' distances, Å": {"Re": [1.87, 1.87, 2.24, 2.24]}, "guest's Bader charge, e": -1.14, "guest's Bader volume, Å³": 8.0, "quanta of the guest's vibrations across the path, meV": [37, 135], "relaxation volume, Å³": 9.5, "strain energy of the fixed cell, eV": 0.08, "atoms around the guest (x y z from it, Å)": "Re 0.21 -1.13 -1.47; Re 0.21 1.13 1.47; Re -1.17 1.56 -1.11; Re -1.17 -1.56 1.11; Re 1.55 1.53 -1.09; Re 1.55 -1.53 1.09; Re -2.58 -0.82 -1.13; Re -2.58 0.82 1.13; Re 2.99 -0.81 -1.13; Re 2.99 0.81 1.13"}, "the highest saddle for travel in all three dimensions, in r²SCAN": {"on a hop in which": "the guest moves 1.37 Å", "form": "The guest lies 1.45 Å from the nearest site, which is one of Re.", "guest's nearest atoms' distances, Å": {"Re": [1.87, 1.93, 1.97, 1.97]}, "guest's Bader charge, e": -1.04, "guest's Bader volume, Å³": 7.7, "quanta of the guest's vibrations across the path, meV": [67, 108], "relaxation volume, Å³": 10.1, "strain energy of the fixed cell, eV": 0.09, "atoms around the guest (x y z from it, Å)": "Re 1.44 0.83 -0.85; Re -0.33 -0.19 1.89; Re -1.72 0.72 -0.63; Re -0.23 -1.85 -0.63; Re -0.22 -0.13 -2.84; Re 2.53 -0.11 1.66; Re 1.16 2.24 1.66; Re -0.21 3.10 -0.56; Re 2.58 -1.74 -0.56; Re -1.61 2.27 1.67; Re 1.16 -2.53 1.67; Re -3.03 -0.13 1.68; Re -1.63 -2.56 1.68"}, "path": {"about": "These hops can be repeated without end, with any steps between forms that differ by under 0.35 Å, which are taken to have no barrier and aren't listed. Energies here are r²SCAN's with the quicker settings, which can be 0.1 eV or more off, over form A, which is the lowest. A form with no energy wasn't fully relaxed in DFT, and its shape may be a learned potential's.", "forms": {"A": {"energy, eV": 0.0, "form": "The guest lies 1.95 Å from the nearest site, which is one of Re.", "guest's nearest atoms' distances, Å": {"Re": [2.04, 2.04, 2.04, 2.04, 2.04, 2.04]}}, "B": {"energy, eV": null, "form": "The guest lies 1.37 Å from the nearest site, which is one of Re.", "guest's nearest atoms' distances, Å": {"Re": [1.86, 1.86, 2.31, 2.32, 2.33, 2.34]}}}, "hops": [{"from": "A", "to": "B", "in which": "the guest moves 1.36 Å", "top, eV": 2.47}, {"from": "B", "to": "A", "in which": "the guest moves 1.36 Å", "top, eV": 2.47}]}, "run_times": ["a perfect crystal, relaxed in r²SCAN in VASP, 4 runs (2 atoms): 68 to 616 s each on 32 vCPUs (AMD EPYC).", "a perfect crystal, relaxed in PBEsol in VASP, 3 runs (2 atoms): 49 to 211 s each on 32 vCPUs (AMD EPYC, Intel Xeon).", "a perfect crystal, relaxed in RPBE in VASP, 3 runs (2 atoms): 35 to 261 s each on 32 vCPUs (AMD EPYC, Intel Xeon).", "a perfect crystal, relaxed in r²SCAN+rVV10 in VASP, 3 runs (2 atoms): 68 to 785 s each on 32 vCPUs (AMD EPYC).", "a reference gas, relaxed in r²SCAN in VASP, with its vibrations, 2 runs (2 to 5 atoms): 197 to 443 s each on 16 vCPUs (AMD EPYC).", "a reference gas, relaxed in PBEsol in VASP, with its vibrations, 2 runs (2 to 5 atoms): 195 to 223 s each on 16 vCPUs (AMD EPYC).", "a reference gas, relaxed in RPBE in VASP, with its vibrations, 2 runs (2 to 5 atoms): 90 to 269 s each on 16 vCPUs (AMD EPYC, Intel Xeon).", "a reference gas, relaxed in r²SCAN+rVV10 in VASP, with its vibrations, 2 runs (2 to 5 atoms): 550 to 2,214 s each on 16 vCPUs (AMD EPYC).", "single points in r²SCAN and r²SCAN+rVV10 in VASP, with Bader charges by critic2, and r²SCAN's levels on the fine mesh, 4 runs (96 to 97 atoms): 4,914 to 11,088 s each on 32 vCPUs (AMD EPYC, Intel Xeon).", "a PBEsol single point in VASP, on the coarse mesh, 4 runs (96 to 97 atoms): 1,039 to 2,372 s each on 16 vCPUs (AMD EPYC, Intel Xeon).", "a RPBE single point in VASP, on the coarse mesh, 4 runs (96 to 97 atoms): 632 to 1,292 s each on 16 vCPUs (AMD EPYC, Intel Xeon).", "a search for forms and paths with the learned potential PET-OMat-S 1.0, which only proposes structures (97 atoms): 429 s on 8 vCPUs (AMD EPYC).", "a search for forms and paths with the learned potential PET-MAD-S 1.6, which only proposes structures (97 atoms): 562 s on 8 vCPUs (AMD EPYC).", "the choice of the next runs, with any further paths from the learned potential PET-OMat-S 1.0, 6 runs: 1 to 165 s each on 4 vCPUs (AMD EPYC, Intel Xeon).", "a r²SCAN single point in VASP, to screen a proposed structure, 8 runs (97 atoms): 1,021 to 6,755 s each on 16 vCPUs (AMD EPYC).", "a r²SCAN relaxation in VASP, with the guest's force constants (97 atoms): 3,140 s on 32 vCPUs (AMD EPYC).", "a r²SCAN search for a saddle in VASP, with the guest's force constants and a descent to its ends, 2 runs (97 atoms): 8,592 to 14,816 s each on 32 vCPUs (AMD EPYC, Intel Xeon).", "PBEsol single points in VASP, with and without spin, 2 runs (97 atoms): 2,660 to 3,635 s each on 16 vCPUs (AMD EPYC)."]}